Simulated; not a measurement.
{"formula": "La4PtSn3", "space_group": "Pmm2", "property": "magnetic ground state among collinear orders", "method": {"name": "r²SCAN", "program": "dft", "known_error": "On metals with no moment on V to Ni or in an f shell in our tests, it told rightly whether a magnet has a net moment or is an antiferromagnet in 4 of 7, gave moments to 7 of 18 that have no magnetic order, and made weak magnets' moments several times too large. Its competing phases and elements may have used any of our builds. Put on one zero, their energies agreed within 0.13 meV per atom in nine of ten, but about one magnetic run in fifty ended in another state."}, "notes": ["The moments are spins alone, and a site's is that within a sphere whose radius is about 0.4 of its atom's shortest bond.", "A label such as La2 counts that element's sites, in the structure's order.", "The values with spin–orbit coupling rest on a further run, with no atom moved and the spins started along c. All the others leave it out.", "The polarisation is averaged over about 0.1 eV."], "caution": "Some of these results are doubtful; see the notes after them.", "structure": {"cell": {"a": 4.54, "b": 4.572, "c": 11.824}, "sites": [["La", "1a", 0, 0, 0], ["La", "1b", 0, 0.5, 0.4673], ["La", "1c", 0.5, 0, 0.7019], ["La", "1d", 0.5, 0.5, 0.2108], ["Pt", "1a", 0, 0, 0.2551], ["Sn", "1b", 0, 0.5, 0.7573], ["Sn", "1c", 0.5, 0, 0.4194], ["Sn", "1d", 0.5, 0.5, 0.927]], "relaxed_in": "r²SCAN", "starting_structure": "a guess, made by putting other elements into a known structure and scaling its cell"}, "values": {"magnetic_order": "ferromagnetic", "kind_of_order_is_decided_in_this_method": false, "net_moment_μB_per_formula_unit": 0.37, "magnetisation_T": 0.017, "site_moments_μB": {"La2": 0.06, "La3": 0.07}, "spin_polarisation_at_fermi_level_percent": 3, "with_spin_orbit": {"net_spin_moment_μB_per_formula_unit": 0.5}, "without_it_on_the_same_k_points": {"net_spin_moment_μB_per_formula_unit": 0.47}, "list_of_orders": [{"order": "parallel spins", "energy_meV_per_magnetic_atom": 0}, {"order": "no moments", "energy_meV_per_magnetic_atom": 6.2}]}, "ground_state": {"method": "r²SCAN", "program": "dft", "energy_above_hull_meV_per_atom": 67}, "notes_on_the_results": {"notes": ["By their coarse meshes of k-points, the list's energies can be several meV off.", "The magnetic order is undecided, since the lowest states are too close to rank with confidence. One of them has no moments, and the values are for another. DFT often gives a metal weak moments that the real one lacks, so this one's may not be real.", "No state is clearly lower than this one, of those found from seven collinear starts. The list's distances and energies, per magnetic atom, are from rougher runs with fewer k-points, on the structure relaxed from parallel spins. With the two compared states relaxed and with the full k-points, the best other state lies 3.8 meV per magnetic atom higher. One rougher run, whose opposed spins are slight within the atomic spheres, ended 1.4 meV per magnetic atom below parallel spins, and isn't counted among the other states. The atoms that count as magnetic here are half of the La."]}}